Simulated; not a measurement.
{"formula": "ScRu3Ga2", "space_group": "P-3m1", "property": "Bader charges", "method": {"name": "r²SCAN, with Bader's analysis of the density", "program": "our DFT code", "known_error": "In our tests on over 100 crystals, our DFT code's and VASP's mean charges of an element differed by 0.01 e in the median, and by about 0.3 e at most, in perchlorates, where our DFT code's match a calculation with all the electrons."}, "notes": ["Sites are numbered by element in the order of the structure's list, and are given only where an element's atoms differ by 0.05 e or more.", "A Bader charge is not an oxidation state: in a salt it's usually smaller, and in an alloy it also counts how the atoms share the space.", "Our own script averages the atoms' charges, and gives any maximum of the density on a bond between two like atoms of a non-metal or metalloid to those atoms.", "Electrons between the atoms, as in an electride, count as an atom's unless the density has a maximum there."], "caution": "The crystal's structure or ground state is in some doubt; see the notes after the results.", "structure": {"cell": {"a": 4.356, "c": 5.237}, "sites": [["Sc", "1a", 0, 0, 0], ["Ru", "1b", 0, 0, 0.5], ["Ru", "2d", "1/3", "2/3", 0.1937], ["Ga", "2d", "1/3", "2/3", 0.6893]], "relaxed_in": "r²SCAN", "starting_structure": "a guess, made by putting other elements into another crystal's structure, and relaxing or resizing it with learned potentials"}, "values": {"mean_charges_e": {"Sc": 1.52, "Ru": -0.7, "Ga": 0.3}, "charges_of_unlike_sites_e": {"Ru1": -0.59, "Ru2": -0.76}, "mean_basin_volumes_Å3": {"Sc": 9.1, "Ru": 17.5, "Ga": 12.2}}, "ground_state": {"method": "r²SCAN", "program": "our DFT code", "energy_above_hull_meV_per_atom": 0, "magnetic_order": "none"}, "notes_on_the_results": {"notes": ["The remaining notes are on the crystal's structure and ground state.", "Learned potentials relaxed some other structures of this formula and put them higher, and DFT didn't calculate them, so one may still be lower."]}, "run_times": {"this_property": ["Our DFT code, r²SCAN single point with Bader charges (6 atoms, 1,152 k-points): 13 s on 4 vCPUs (AMD EPYC)."]}}